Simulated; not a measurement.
{"property": "segregation of a dopant, solute or vacancy to a planar fault", "host": "Cu", "host_structure": "fcc", "fault": "top of the slip by 1/2[1 -1 0] on (1 1 0)", "guest": "P on a site of Cu", "series": ["Guests on sites of Cu at the top of the slip by 1/2[1 -1 0] on (1 1 0) in fcc Cu"], "definition": "A segregation energy is that of the cell with the guest at a site, less that with it at the reference, 10.8 Å from the fault's middle. A negative one means that the fault binds the guest. The crystal has slipped by 0.50 of the vector, where its energy is highest, so a negative one lowers the barrier to slip.", "method": "r²SCAN, with plane waves and PAW, in a fixed periodic cell of 136 sites, in which the faults lie 22 Å apart and the guest 8.8 Å from its images. The learned potential PET-MAD, which knows no charge, relaxed 15 starts, with the guest or its neighbours pushed off each site. r²SCAN relaxed every atom, from each ideal site, keeping each start's symmetry, with each atomic plane's centre held sideways. The plane waves faded out smoothly about a cutoff of 450 eV, with Gaussian smearing of 0.2 eV, and energies are taken to zero width. It was relaxed on 4×4×1 k-points, and its energy is on 7×7×2. The DFT code's search for lower electronic states ran on each final structure, on the coarser mesh, and included magnetic ones. PBEsol and RPBE repeated the main sites as single points on r²SCAN's structures, at 360 and 360 eV. The structures were scaled by 0.997 for PBEsol and 1.027 for RPBE, which brings the pure host to that functional's own volume. There is no spin–orbit coupling, and no vibration or temperature. Neighbours are listed out to 3.08 Å, or to 1.22 times the nearest one's distance if that is more.", "known_errors": "These segregation energies haven't been checked against measurements. Wider or longer cells, or denser k-meshes, moved the energies of ten substitutional solutes in nonmagnetic elemental metals by 0.005 eV (5%) on average, and at most by 0.02. Larger cells weren't tried in compounds. A search with three times the starts and no symmetry changed one of 13 cases drawn at random, none of them an interstitial, by over 0.01 eV. That was Ni in TiN, by 0.06, which can leave its site in several directions. A metal's expansion is an estimate, corrected by the finer mesh's stress and a guessed stiffness, and can differ by 0.05 Å from its relaxed structure's.", "segregation_energy_on_the_site_nearest_the_fault's_middle_eV": {"r2SCAN": -0.647, "PBEsol": -0.635, "RPBE": -0.611}, "agreement": "The methods agree on the sign. They span 0.036, or 6% of their mean size.", "sites": [{"height_ang": -0.75, "segregation_energy_eV": {"r2SCAN": -0.647, "PBEsol": -0.635, "RPBE": -0.611}, "r2SCAN": {"without_the_guest": {"neighbours_ang": "2 Cu at 2.328, 1 Cu at 2.465, 4 Cu at 2.476, 2 Cu at 2.528, 2 Cu at 2.932", "bader_charge_e": -0.02}, "neighbours_ang": "2 Cu at 2.285, 1 Cu at 2.301, 2 Cu at 2.372, 2 Cu at 2.379, 2 Cu at 2.535", "move_off_the_site_ang": 0.24, "bader_charge_e": -0.55, "segregation_on_the_coarser_mesh_eV": -0.681}}, {"height_ang": -1.9, "segregation_energy_eV": {"r2SCAN": -0.172, "PBEsol": -0.168, "RPBE": -0.148}, "r2SCAN": {"without_the_guest": {"neighbours_ang": "4 Cu at 2.476, 2 Cu at 2.528, 4 Cu at 2.551, 1 Cu at 2.557, 2 Cu at 2.932", "bader_charge_e": 0.01}, "neighbours_ang": "1 Cu at 2.443, 4 Cu at 2.449, 2 Cu at 2.512, 2 Cu at 2.519, 2 Cu at 2.563", "move_off_the_site_ang": 0.12, "bader_charge_e": -0.55, "segregation_on_the_coarser_mesh_eV": -0.216}}, {"height_ang": -3.21, "segregation_energy_eV": {"r2SCAN": -0.065}, "r2SCAN": {"without_the_guest": {"neighbours_ang": "1 Cu at 2.465, 1 Cu at 2.514, 4 Cu at 2.520, 2 Cu at 2.528, 4 Cu at 2.551", "bader_charge_e": 0.0}, "neighbours_ang": "1 Cu at 2.417, 4 Cu at 2.519, 2 Cu at 2.524, 1 Cu at 2.531, 4 Cu at 2.558", "move_off_the_site_ang": 0.02, "bader_charge_e": -0.56, "segregation_on_the_coarser_mesh_eV": -0.105}}, {"height_ang": -9.52, "segregation_energy_eV": {"r2SCAN": -0.017}, "r2SCAN": {"without_the_guest": {"neighbours_ang": "12 Cu at 2.529", "bader_charge_e": 0.0}, "neighbours_ang": "9 Cu at 2.527, 3 Cu at 2.531", "move_off_the_site_ang": 0.0, "bader_charge_e": -0.57, "segregation_on_the_coarser_mesh_eV": -0.036}}, {"height_ang": 10.78, "role": "the reference", "stands_at_eV": 0.0, "r2SCAN": {"without_the_guest": {"neighbours_ang": "12 Cu at 2.529", "bader_charge_e": 0.0}, "neighbours_ang": "12 Cu at 2.529", "move_off_the_site_ang": 0.0, "bader_charge_e": -0.57}}], "relaxation_volume_at_the_reference_from_the_cell's_pressure_r2SCAN_ang3": 1.2, "clean_fault_r2SCAN": {"energy_mJ_per_m2": 772, "expansion_along_the_normal_ang": 0.07, "volume_for_each_site_ang3": 11.47}, "perfect_crystal_r2SCAN": {"space_group": "Fm-3m (225)", "unstrained_cell_to_which_the_indices_refer": {"a_ang": 3.576, "b_ang": 3.576, "c_ang": 3.576, "alpha": 90.0, "beta": 90.0, "gamma": 90.0}, "bulk_modulus_at_fixed_shape_and_sites_GPa": 162}, "structures_r2SCAN": {"about": "The atoms are those nearest the guest, in Å from it, with z along the fault's normal.", "cell_ang": [[5.057, -7.151, 0.0], [5.057, 7.151, 0.0], [0.0, -1.788, 21.56]], "at_a_height_of_-0.75_ang": ["P 0.000 0.000 0.000", "Cu 0.000 -1.599 1.631", "Cu 0.000 1.596 1.637", "Cu 0.000 -0.007 -2.301", "Cu 1.273 1.780 -0.916", "Cu -1.273 1.780 -0.916", "Cu -1.272 -1.790 -0.914", "Cu 1.272 -1.790 -0.914", "Cu 2.523 -0.005 0.246", "Cu -2.523 -0.005 0.246", "Cu 1.316 -0.002 2.979", "Cu -1.316 -0.002 2.979", "Cu 2.552 -0.005 -2.240", "Cu -2.552 -0.005 -2.240", "Cu 0.000 3.553 0.293", "Cu 0.000 -3.565 0.299", "Cu 2.573 1.777 1.748", "Cu -2.573 1.777 1.748", "Cu -2.571 -1.786 1.749", "Cu 2.571 -1.786 1.749", "Cu 1.271 1.795 -3.481", "Cu -1.271 1.795 -3.481", "Cu -1.271 -1.805 -3.482", "Cu 1.271 -1.805 -3.482", "Cu 0.000 3.561 -2.210", "Cu 0.000 -3.571 -2.206", "Cu 3.800 1.796 -0.900", "Cu -3.800 1.796 -0.900", "Cu -2.530 -3.580 0.255", "Cu 2.530 -3.580 0.255"], "at_the_reference": ["P 0.000 0.000 0.000", "Cu 1.264 -1.786 1.264", "Cu 1.264 1.786 -1.264", "Cu -1.264 -1.786 1.264", "Cu -1.264 1.786 -1.264", "Cu 2.528 0.000 0.000", "Cu -2.528 0.000 0.000", "Cu 1.264 -1.788 -1.268", "Cu 1.264 1.788 1.268", "Cu -1.264 -1.788 -1.268", "Cu -1.264 1.788 1.268", "Cu 0.000 -0.002 -2.531", "Cu 0.000 0.002 2.531", "Cu 0.000 3.601 -0.001", "Cu 0.000 -3.601 0.001", "Cu 2.543 0.000 -2.556", "Cu 2.543 0.000 2.556", "Cu -2.543 0.000 -2.556", "Cu -2.543 0.000 2.556", "Cu 3.790 -1.784 1.267", "Cu 3.790 1.784 -1.267", "Cu -3.790 -1.784 1.267", "Cu -3.790 1.784 -1.267", "Cu 0.000 -3.573 2.529", "Cu 0.000 3.573 -2.529", "Cu 0.000 3.575 2.528", "Cu 0.000 -3.575 -2.528", "Cu -2.528 -3.576 0.000", "Cu -2.528 3.576 0.000", "Cu 1.265 -1.789 3.795"]}, "run_times": ["r²SCAN relaxation of the perfect crystal, in the DFT code (1 atoms): 12 s on 8 vCPUs (AMD EPYC).", "r²SCAN single points of the perfect crystal, in the DFT code (17 atoms): 338 s on 8 vCPUs (AMD EPYC).", "r²SCAN relaxations and single points along a slip, in the DFT code (17 atoms): 1,095 s on 16 vCPUs (AMD EPYC).", "a search of a guest's sites and forms on the learned potential PET-MAD (136 atoms): 53 s on 16 vCPUs (AMD EPYC).", "r²SCAN runs of the wide cell without a guest, in the DFT code, 2 runs (136 atoms): 197 to 1,100 s each on 16 vCPUs (Intel Xeon, Intel Xeon 6975P-C).", "r²SCAN relaxation and single point of a guest at one site, in the DFT code, 5 runs (136 atoms): 1,221 to 2,632 s each on 16 vCPUs (AMD EPYC 9R45, Intel Xeon, Intel Xeon 6975P-C, Intel Xeon Platinum 8488C).", "PBEsol search for the perfect crystal's volume, in the DFT code (1 atoms): 4 s on 8 vCPUs (AMD EPYC).", "PBEsol single points on r²SCAN's structures, in the DFT code, 3 runs (136 atoms): 457 to 1,209 s each on 16 vCPUs (AMD EPYC 9755, Intel Xeon).", "RPBE search for the perfect crystal's volume, in the DFT code (1 atoms): 6 s on 8 vCPUs (AMD EPYC).", "RPBE single points on r²SCAN's structures, in the DFT code, 3 runs (136 atoms): 558 to 569 s each on 16 vCPUs (Intel Xeon)."]}